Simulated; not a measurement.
{"material": "F-43m AlAs(110) on P4₂/nmc HgI₂(001)", "family": "junctions of semiconductors and insulators", "design": {"substrate": "HgI2", "film": "AlAs", "fit": 1}, "method": "One abrupt interface between two stoichiometric slabs in vacuum, at 0 K, with the film strained to the substrate. Indices are on the axes of each space group's standard setting. Each crystal was relaxed beforehand in r²SCAN+rVV10 in VASP. The learned potential PET-MAD ranked its faces and endings, and with D3 chose the arrangement, and but for magnetic metals and some other magnets set the film's thinning and inner displacements and each slab's far face, which DFT holds as they are. r²SCAN+rVV10 in our DFT code (PAW, 480 eV, dipole correction) relaxed up to 6 Å on each side of the interface, and the same atoms of each slab alone, for up to three pairs of endings. The values are those of the pair with the highest work of separation less the cost of its two cuts, which is the potential's less what the bare slabs gain in DFT. Band edges are those of the unstrained bulk crystals in HSE06, plus any spin–orbit shift from r²SCAN in VASP, lined up by the atoms' potentials in each slab's middle, and followed to the interface along any field there.", "check_against_measurements": {"summary": "The valence offsets were compared with published measurements on 103 pairs, whatever face was measured, and the conduction offsets on 40, many of them derived from measured gaps. They were 0.91 and 0.93 eV off (root mean square). Half of the valence offsets were within 0.38 eV, but 19 missed by over 1 eV, and the worst by 3.9 eV. Sorted afterwards, those with a face that is said to be made neutral by a partly filled plane, or with a warning of a field, did no better than predicting no change, and those with a gap of over 6 eV were about 1.2 eV off. The work and the dipole are unchecked. About a fifth of the library was added after this comparison: most of its magnets, ordered alloys and semimetals, every crystal of over 24 atoms, and those with Pr, Nd or a noble gas.", "properties": {"valence offset": {"bar": "missed, with a mean error in a change of 0.92 eV, against a bar of 0.35 and 1.76 for predicting no change", "least_change_taken_as_resolved": "0.95 eV"}, "conduction offset": {"bar": "missed, with a mean error in a change of 0.70 eV, against a bar of 0.35 and 1.42 for predicting no change", "least_change_taken_as_resolved": "0.95 eV"}}}, "known_limit": "Our DFT code often warns that a k-mesh, which is shifted off Γ, lacks the crystal's symmetry. For 107 bulk crystals with that warning, the HSE06 gaps were within 0.1 eV of VASP's. Its effect on the slabs is untested.", "warnings": ["Nothing tests how far the two crystals would react in time, or whether this interface could be grown. Other faces, endings or oxygen contents can give very different values."], "caution": "Some of these results are doubtful; see the notes after them.", "substrate": {"formula": "HgI2", "space_group": "P4_2/nmc", "lattice_lengths_A": [4.403, 4.403, 12.571], "face": "(001)", "cells_in_the_ending": 1, "outer_planes_before_relaxing": "I, Hg at 1.8 Å", "on_the_relaxed_bare_face": "each element's outermost atom lies at a depth of 0.0 Å for I and 1.8 Å for Hg", "hse06_gap_eV": 1.77, "r2scan_rvv10_gap_without_spin_orbit_coupling_eV": 1.47, "spin_orbit_coupling_included": true, "bare_ionisation_energy_eV": 6.24, "bare_electron_affinity_eV": 4.47}, "film": {"formula": "AlAs", "space_group": "F-43m", "lattice_lengths_A": [5.667, 5.667, 5.667], "face": "(110)", "cells_in_the_ending": 1, "outer_planes_before_relaxing": "AlAs, AlAs at 2.0 Å", "on_the_relaxed_bare_face": "each element's outermost atom lies at a depth of 0.0 Å for As and 0.7 Å for Al", "note": "The lattice lengths are the unstrained crystal's, and the bare levels the strained film's.", "hse06_gap_eV": 1.98, "r2scan_rvv10_gap_without_spin_orbit_coupling_eV": 1.76, "spin_orbit_coupling_included": true, "bare_ionisation_energy_eV": 5.79, "bare_electron_affinity_eV": 3.82}, "fit": "5 cells of AlAs(110) on 6 of HgI₂(001), with [1-11] along [120], in 116.3 Å² and 162 atoms; the film is strained by +4.2% and −1.7% in the plane and −1.1% along its normal", "values": {"valence_offset_eV": 0.68, "conduction_offset_eV": 0.89, "work_of_separation_J_per_m2": 0.45, "shortest_distance_across_A": 2.53, "interface_dipole_eV": 0.23, "alignment": "staggered (type II), with the lower conduction edge in HgI₂ and the higher valence edge in AlAs"}, "standard_errors": {}, "definitions": {"valence_offset_eV": "The film's valence edge less the substrate's.", "conduction_offset_eV": "The film's conduction edge less the substrate's.", "work_of_separation_J_per_m2": "The energy to part the interface into two relaxed slabs, with the film still strained.", "shortest_distance_across_A": "The shortest distance between an atom of the substrate and one of the film.", "interface_dipole_eV": "How far joining raises the film's levels against the substrate's, from where a common vacuum level puts them."}, "search": ["the learned potential PET-MAD, with D3's dispersion, relaxed 32 placings, and has a work of separation of 0.41 J/m² for this one", "HgI₂ ends, before relaxing and in one cell of its face, in I, Hg at 1.8 Å", "AlAs ends, before relaxing and in one cell of its face, in AlAs, AlAs at 2.0 Å"], "other_endings": [], "bonding": "shortest distance across 2.53 Å (As–Hg, the film's atom first); contacts within 1.17 times their covalent radii and 0.7 Å of both atoms' shortest: As–Hg 0.9 per nm² at 2.53 Å, Al–I 4.3 per nm² at 2.55–2.84 Å, As–I 0.9 per nm² at 2.62 Å", "structure": {"cell_A": [[4.403, 8.805, 0.0], [-8.805, 8.805, 0.0], [0.0, 0.0, 53.76]], "symbols": "I Hg I I Hg I I Hg I I Hg I I Hg I I Hg I I Hg I I Hg I I Hg I I Hg I I Hg I I Hg I I Hg I I Hg I I Hg I I Hg I I Hg I I Hg I I Hg I I Hg I I Hg I I Hg I I Hg I I Hg I Al As Al As Al As Al As Al As Al As Al As Al As Al As Al As Al As Al As Al As Al As Al As Al As Al As Al As Al As Al As Al As Al As Al As Al As Al As Al As Al As Al As Al As Al As Al As Al As Al As Al As Al As Al As Al As Al As Al As Al As Al As Al As Al As Al As Al As", "substrate_atoms": 72, "positions_from_the_learned_potential_A": [[-2.19, 4.4, 6.51], [-4.39, 4.4, 8.28], [-4.39, 6.6, 10.05], [-2.2, 4.4, 12.69], [-2.2, 6.6, 14.46], [-4.4, 6.6, 16.23], [-2.2, 4.4, 18.98], [-4.4, 4.4, 20.75], [-4.4, 6.6, 22.52], [-2.94, 4.17, 25.34], [-0.81, 4.76, 27.05], [-2.03, 5.83, 29.28], [-2.19, 8.8, 6.51], [-4.39, 8.8, 8.28], [-4.39, 11.0, 10.05], [-2.2, 8.81, 12.69], [-2.2, 11.01, 14.46], [-4.4, 11.01, 16.23], [-2.2, 8.81, 18.98], [-4.4, 8.81, 20.75], [-4.4, 11.01, 22.52], [-1.68, 8.65, 26.01], [-3.94, 10.5, 25.99], [-4.65, 10.62, 28.95], [-2.19, 13.21, 6.51], [-4.39, 13.2, 8.28], [-4.39, 15.41, 10.05], [-2.2, 13.21, 12.69], [-6.6, 6.6, 14.46], [-4.4, 15.41, 16.23], [-2.2, 13.21, 18.98], [-4.4, 13.21, 20.75], [-4.4, 15.41, 22.52], [-3.12, 13.17, 25.62], [-4.95, 6.25, 26.57], [-3.81, 14.2, 29.12], [-6.59, 8.8, 6.51], [-8.79, 8.8, 8.28], [0.01, 2.2, 10.05], [-6.6, 8.81, 12.69], [-6.6, 11.01, 14.46], [-0.0, 2.2, 16.23], [-6.6, 8.81, 18.98], [0.0, 0.0, 20.75], [-0.0, 2.2, 22.52], [-6.14, 8.99, 25.27], [-5.06, 7.09, 29.1], [-8.23, 9.35, 29.1], [-6.59, 13.21, 6.51], [0.01, 4.4, 8.28], [0.01, 6.6, 10.05], [2.2, 4.4, 12.69], [2.2, 6.6, 14.46], [0.0, 6.6, 16.23], [2.2, 4.4, 18.98], [-0.0, 4.4, 20.75], [0.0, 6.6, 22.52], [1.73, 4.47, 26.17], [3.02, 6.79, 27.37], [1.23, 7.77, 29.37], [2.22, 8.8, 6.51], [0.01, 8.8, 8.28], [0.01, 11.0, 10.05], [2.2, 8.81, 12.69], [-2.2, 2.2, 14.46], [-0.0, 11.01, 16.23], [2.2, 8.81, 18.98], [-0.0, 8.81, 20.75], [-0.0, 11.01, 22.52], [2.75, 9.05, 25.7], [0.51, 10.25, 27.06], [-0.79, 12.11, 28.76], [2.29, 6.05, 46.57], [-1.58, 9.38, 47.25], [-0.99, 8.21, 45.18], [1.43, 7.76, 45.08], [2.1, 6.42, 43.1], [-1.63, 9.49, 43.13], [-0.99, 8.2, 41.14], [1.44, 7.75, 41.14], [2.09, 6.43, 39.15], [-1.64, 9.51, 39.15], [-0.99, 8.2, 37.17], [1.44, 7.75, 37.17], [2.1, 6.42, 35.23], [-1.65, 9.5, 35.23], [-1.02, 8.2, 33.25], [1.4, 7.78, 33.34], [1.9, 6.29, 31.51], [-1.54, 9.26, 31.16], [-0.35, 11.33, 46.57], [-4.22, 14.66, 47.25], [-3.63, 13.49, 45.18], [-1.21, 13.04, 45.08], [-0.54, 11.71, 43.1], [-4.27, 14.78, 43.13], [-3.63, 13.48, 41.14], [-1.2, 13.03, 41.14], [-0.55, 11.72, 39.15], [-4.29, 14.8, 39.15], [-3.63, 13.48, 37.17], [-1.2, 13.03, 37.17], [-0.56, 11.7, 35.19], [-4.26, 14.81, 35.17], [-3.55, 13.4, 33.24], [-1.17, 12.95, 33.12], [-0.33, 11.33, 31.35], [-4.4, 15.04, 31.53], [-7.4, 7.81, 46.57], [1.94, 11.14, 47.25], [2.53, 9.97, 45.18], [-8.25, 9.52, 45.08], [-7.58, 8.19, 43.1], [1.89, 11.25, 43.13], [2.53, 9.96, 41.14], [-8.25, 9.51, 41.14], [-7.59, 8.2, 39.15], [1.88, 11.27, 39.15], [2.53, 9.96, 37.17], [-8.25, 9.51, 37.17], [-7.56, 8.21, 35.21], [1.86, 11.27, 35.23], [2.53, 9.98, 33.23], [-8.26, 9.62, 33.34], [-7.62, 8.41, 31.38], [2.05, 11.06, 31.17], [-1.23, 4.29, 46.57], [-5.1, 7.62, 47.25], [-4.51, 6.45, 45.18], [-2.09, 6.0, 45.08], [-1.42, 4.66, 43.1], [-5.15, 7.73, 43.13], [-4.51, 6.43, 41.14], [-2.09, 5.99, 41.14], [-1.43, 4.67, 39.15], [-5.17, 7.75, 39.15], [-4.51, 6.43, 37.17], [-2.09, 5.99, 37.17], [-1.42, 4.66, 35.21], [-5.15, 7.71, 35.17], [-4.48, 6.31, 33.24], [-2.07, 5.97, 33.24], [-1.27, 4.39, 31.48], [-5.24, 7.86, 31.46], [-3.87, 9.57, 46.57], [1.06, 4.1, 47.25], [-7.16, 11.73, 45.18], [-4.73, 11.28, 45.08], [-4.06, 9.95, 43.1], [1.01, 4.21, 43.13], [-7.15, 11.72, 41.14], [-4.73, 11.27, 41.14], [-4.07, 9.96, 39.15], [1.0, 4.23, 39.15], [-7.15, 11.72, 37.17], [-4.73, 11.27, 37.17], [-4.05, 9.95, 35.2], [1.01, 4.23, 35.21], [-7.14, 11.81, 33.16], [-4.71, 11.27, 33.2], [-3.83, 9.87, 31.34], [1.11, 4.11, 31.06]], "relaxed_positions_A": [[-2.19, 4.4, 6.51], [-4.39, 4.4, 8.28], [-4.39, 6.6, 10.05], [-2.2, 4.4, 12.69], [-2.2, 6.6, 14.46], [-4.4, 6.6, 16.23], [-2.2, 4.4, 18.98], [-4.4, 4.4, 20.75], [-4.4, 6.6, 22.52], [-2.86, 4.27, 25.3], [-0.76, 4.9, 27.11], [-2.07, 5.83, 29.34], [-2.19, 8.8, 6.51], [-4.39, 8.8, 8.28], [-4.39, 11.0, 10.05], [-2.2, 8.81, 12.69], [-2.2, 11.01, 14.46], [-4.4, 11.01, 16.23], [-2.2, 8.81, 18.98], [-4.4, 8.81, 20.75], [-4.4, 11.01, 22.52], [-1.63, 8.62, 25.96], [-3.88, 10.49, 25.96], [-4.62, 10.55, 28.96], [-2.19, 13.21, 6.51], [-4.39, 13.2, 8.28], [-4.39, 15.41, 10.05], [-2.2, 13.21, 12.69], [-6.6, 6.6, 14.46], [-4.4, 15.41, 16.23], [-2.2, 13.21, 18.98], [-4.4, 13.21, 20.75], [-4.4, 15.41, 22.52], [-3.06, 13.11, 25.61], [-4.76, 6.2, 26.59], [-3.84, 14.16, 29.1], [-6.59, 8.8, 6.51], [-8.79, 8.8, 8.28], [0.01, 2.2, 10.05], [-6.6, 8.81, 12.69], [-6.6, 11.01, 14.46], [0.0, 2.2, 16.23], [-6.6, 8.81, 18.98], [0.0, 0.0, 20.75], [0.0, 2.2, 22.52], [-6.14, 9.07, 25.34], [-5.13, 7.13, 29.03], [-8.25, 9.36, 29.12], [-6.59, 13.21, 6.51], [0.01, 4.4, 8.28], [0.01, 6.6, 10.05], [2.2, 4.4, 12.69], [2.2, 6.6, 14.46], [0.0, 6.6, 16.23], [2.2, 4.4, 18.98], [0.0, 4.4, 20.75], [0.0, 6.6, 22.52], [1.74, 4.57, 26.16], [3.04, 6.89, 27.56], [1.15, 7.79, 29.42], [2.22, 8.8, 6.51], [0.01, 8.8, 8.28], [0.01, 11.0, 10.05], [2.2, 8.81, 12.69], [-2.2, 2.2, 14.46], [0.0, 11.01, 16.23], [2.2, 8.81, 18.98], [0.0, 8.81, 20.75], [0.0, 11.01, 22.52], [2.71, 9.1, 25.72], [0.54, 10.2, 27.09], [-0.74, 12.03, 28.71], [2.31, 6.02, 46.59], [-1.56, 9.35, 47.27], [-0.98, 8.18, 45.2], [1.45, 7.73, 45.1], [2.12, 6.4, 43.12], [-1.62, 9.46, 43.15], [-0.97, 8.17, 41.16], [1.45, 7.72, 41.16], [2.11, 6.41, 39.18], [-1.63, 9.48, 39.18], [-0.97, 8.17, 37.2], [1.45, 7.72, 37.2], [2.11, 6.39, 35.25], [-1.65, 9.49, 35.24], [-1.01, 8.17, 33.26], [1.42, 7.77, 33.36], [1.88, 6.26, 31.52], [-1.53, 9.25, 31.17], [-0.34, 11.3, 46.59], [-4.21, 14.64, 47.27], [-3.62, 13.46, 45.2], [-1.19, 13.02, 45.1], [-0.52, 11.68, 43.12], [-4.26, 14.75, 43.15], [-3.61, 13.45, 41.16], [-1.19, 13.01, 41.16], [-0.53, 11.69, 39.18], [-4.27, 14.77, 39.18], [-3.61, 13.45, 37.2], [-1.19, 13.01, 37.2], [-0.54, 11.68, 35.2], [-4.26, 14.77, 35.19], [-3.57, 13.38, 33.24], [-1.17, 12.93, 33.12], [-0.31, 11.3, 31.42], [-4.42, 15.01, 31.5], [-7.38, 7.78, 46.59], [1.96, 11.11, 47.27], [2.54, 9.94, 45.2], [-8.24, 9.49, 45.1], [-7.57, 8.16, 43.12], [1.9, 11.22, 43.15], [2.55, 9.93, 41.16], [-8.23, 9.48, 41.16], [-7.58, 8.17, 39.18], [1.89, 11.24, 39.18], [2.55, 9.93, 37.2], [-8.23, 9.48, 37.2], [-7.55, 8.18, 35.23], [1.87, 11.25, 35.24], [2.52, 9.98, 33.22], [-8.26, 9.6, 33.36], [-7.62, 8.37, 31.39], [2.05, 11.06, 31.13], [-1.22, 4.26, 46.59], [-5.09, 7.59, 47.27], [-4.5, 6.42, 45.2], [-2.07, 5.97, 45.1], [-1.4, 4.63, 43.12], [-5.14, 7.7, 43.15], [-4.49, 6.41, 41.16], [-2.07, 5.96, 41.16], [-1.41, 4.64, 39.18], [-5.15, 7.72, 39.18], [-4.49, 6.41, 37.2], [-2.07, 5.96, 37.2], [-1.41, 4.63, 35.24], [-5.14, 7.71, 35.2], [-4.47, 6.3, 33.26], [-2.05, 5.93, 33.25], [-1.26, 4.36, 31.51], [-5.25, 7.79, 31.46], [-3.86, 9.54, 46.59], [1.08, 4.07, 47.27], [-7.14, 11.7, 45.2], [-4.72, 11.25, 45.1], [-4.05, 9.92, 43.12], [1.02, 4.18, 43.15], [-7.14, 11.69, 41.16], [-4.71, 11.24, 41.16], [-4.05, 9.93, 39.18], [1.01, 4.2, 39.18], [-7.14, 11.69, 37.2], [-4.71, 11.24, 37.2], [-4.06, 9.94, 35.2], [1.02, 4.19, 35.22], [-7.14, 11.79, 33.15], [-4.72, 11.24, 33.19], [-3.85, 9.82, 31.36], [1.1, 4.06, 31.03]], "largest_force_eV_per_A": 0.026}, "notes_on_the_results": {"warnings": ["The joined cell has rearranged, moving an atom of Hg in HgI₂ by 4.6 Å, and another search could end elsewhere.", "The crystals have begun to react or mix, and the values include that. These atoms have lost at least half of their shortest bonds to their own crystal, and are bonded to the other: 1 I of HgI₂ (from Hg to Al)."]}, "run_times": ["structure search with the learned potential PET-MAD and D3 (162 atoms): 359 s on 16 vCPUs (AMD EPYC).", "r²SCAN+rVV10 potentials and edges of a bulk crystal in our DFT code, 2 runs (2 to 6 atoms): 4 to 5 s each on 16 vCPUs (AMD EPYC).", "HSE06 band edges of a bulk crystal in our DFT code, 2 runs (2 to 6 atoms): 6 to 13 s each on 16 vCPUs (AMD EPYC).", "r²SCAN+rVV10 relaxation of a slab in our DFT code, 3 runs (72 to 162 atoms): 50 to 871 s each on 16 vCPUs (AMD EPYC, Intel Xeon).", "r²SCAN+rVV10 single point of a slab in our DFT code, 3 runs (72 to 162 atoms): 31 to 199 s each on 16 vCPUs (AMD EPYC)."]}